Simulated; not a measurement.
{"material": "P4/nmm SnO(001) on F-43m ScNiSb(100)", "family": "junctions of semiconductors and insulators", "design": {"substrate": "ScNiSb", "film": "SnO", "fit": 1}, "method": "One abrupt interface between two stoichiometric slabs in vacuum, at 0 K, with the film strained to the substrate. Indices are on the axes of each space group's standard setting. Each crystal was relaxed beforehand in r²SCAN+rVV10 in VASP. The learned potential PET-MAD ranked its faces and endings, and with D3 chose the arrangement, and but for magnetic metals and some other magnets set the film's thinning and inner displacements and each slab's far face, which DFT holds as they are. r²SCAN+rVV10 in our DFT code (PAW, 480 eV, dipole correction) relaxed up to 6 Å on each side of the interface, and the same atoms of each slab alone, for up to three pairs of endings. The values are those of the pair with the highest work of separation less the cost of its two cuts, which is the potential's less what the bare slabs gain in DFT. Band edges are those of the unstrained bulk crystals in HSE06, plus any spin–orbit shift from r²SCAN in VASP, lined up by the atoms' potentials in each slab's middle, and followed to the interface along any field there.", "check_against_measurements": {"summary": "The valence offsets were compared with published measurements on 103 pairs, whatever face was measured, and the conduction offsets on 40, many of them derived from measured gaps. They were 0.91 and 0.93 eV off (root mean square). Half of the valence offsets were within 0.38 eV, but 19 missed by over 1 eV, and the worst by 3.9 eV. Sorted afterwards, those with a face that is said to be made neutral by a partly filled plane, or with a warning of a field, did no better than predicting no change, and those with a gap of over 6 eV were about 1.2 eV off. The work and the dipole are unchecked. About a fifth of the library was added after this comparison: most of its magnets, ordered alloys and semimetals, every crystal of over 24 atoms, and those with Pr, Nd or a noble gas.", "properties": {"valence offset": {"bar": "missed, with a mean error in a change of 0.92 eV, against a bar of 0.35 and 1.76 for predicting no change", "least_change_taken_as_resolved": "0.95 eV"}, "conduction offset": {"bar": "missed, with a mean error in a change of 0.70 eV, against a bar of 0.35 and 1.42 for predicting no change", "least_change_taken_as_resolved": "0.95 eV"}}}, "known_limit": "Our DFT code often warns that a k-mesh, which is shifted off Γ, lacks the crystal's symmetry. For 107 bulk crystals with that warning, the HSE06 gaps were within 0.1 eV of VASP's. Its effect on the slabs is untested.", "warnings": ["Nothing tests how far the two crystals would react in time, or whether this interface could be grown. Other faces, endings or oxygen contents can give very different values."], "caution": "Some of these results are doubtful; see the notes after them.", "substrate": {"formula": "ScNiSb", "space_group": "F-43m", "lattice_lengths_A": [6.066, 6.066, 6.066], "face": "(100)", "cells_in_the_ending": 2, "outer_planes_before_relaxing": "Ni, Sc₂Sb₂ at 1.5 Å", "on_the_relaxed_bare_face": "each element's outermost atom lies at a depth of 0.0 Å for Ni, 1.1 Å for Sb and 1.2 Å for Sc", "hse06_gap_eV": 0.36, "r2scan_rvv10_gap_without_spin_orbit_coupling_eV": 0.35, "spin_orbit_coupling_included": true, "bare_ionisation_energy_eV": 3.86, "bare_electron_affinity_eV": 3.5}, "film": {"formula": "SnO", "space_group": "P4/nmm", "lattice_lengths_A": [3.797, 3.797, 4.771], "face": "(001)", "cells_in_the_ending": 1, "outer_planes_before_relaxing": "Sn, O₂ at 1.2 Å, Sn at 2.3 Å", "on_the_relaxed_bare_face": "each element's outermost atom lies at a depth of 0.0 Å for Sn and 1.1 Å for O", "note": "The lattice lengths are the unstrained crystal's, and the bare levels the strained film's.", "hse06_gap_eV": 0.24, "r2scan_rvv10_gap_without_spin_orbit_coupling_eV": -0.01, "spin_orbit_coupling_included": true, "bare_ionisation_energy_eV": 4.32, "bare_electron_affinity_eV": 4.08}, "fit": "5 cells of SnO(001) on 4 of ScNiSb(100), with [2-10] along [01-1], in 73.6 Å² and 196 atoms; the film is strained by +1.0% and +1.0% in the plane and −0.1% along its normal", "values": {"valence_offset_eV": -0.46, "conduction_offset_eV": -0.57, "work_of_separation_J_per_m2": 0.95, "shortest_distance_across_A": 2.52, "interface_dipole_eV": 0.01, "alignment": "a broken gap (type III), with the lower conduction edge in SnO and the higher valence edge in ScNiSb"}, "standard_errors": {"valence_offset_eV": 0.2, "conduction_offset_eV": 0.2, "interface_dipole_eV": 0.2}, "definitions": {"valence_offset_eV": "The film's valence edge less the substrate's.", "conduction_offset_eV": "The film's conduction edge less the substrate's.", "work_of_separation_J_per_m2": "The energy to part the interface into two relaxed slabs, with the film still strained.", "shortest_distance_across_A": "The shortest distance between an atom of the substrate and one of the film.", "interface_dipole_eV": "How far joining raises the film's levels against the substrate's, from where a common vacuum level puts them.", "standard_errors": "Rough allowances for tied endings, a field in a slab, charge in r²SCAN's bands or a semimetal's gap on the k-mesh. They aren't statistical, and leave out the method's own error."}, "search": ["the learned potential PET-MAD, with D3's dispersion, relaxed 32 placings, and has a work of separation of 0.96 J/m² for this one", "ScNiSb(100) is made neutral by a partly filled outer plane, and ends, before relaxing and in 2 cells of its face, in Ni, Sc₂Sb₂ at 1.5 Å", "SnO ends, before relaxing and in one cell of its face, in Sn, O₂ at 1.2 Å, Sn at 2.3 Å"], "other_endings": [], "bonding": "shortest distance across 2.52 Å (Sn–Ni, the film's atom first); contacts within 1.17 times their covalent radii and 0.7 Å of both atoms' shortest: Sn–Ni 5.4 per nm² at 2.52–2.57 Å", "structure": {"cell_A": [[0.0, 8.578, 0.0], [-8.578, 0.0, 0.0], [0.0, 0.0, 60.48]], "symbols": "Ni Sc Sb Sc Sb Ni Ni Sc Sb Sc Sb Ni Ni Sc Sb Sc Sb Ni Ni Sc Sb Sc Sb Ni Ni Sc Sb Sc Sb Ni Ni Sc Sb Sc Sb Ni Ni Sc Sb Sc Sb Ni Ni Sc Sb Sc Sb Ni Ni Sc Sb Sc Sb Ni Ni Sc Sb Sc Sb Ni Ni Sc Sb Sc Sb Ni Ni Sc Sb Sc Sb Ni Ni Sc Sb Sc Sb Ni Ni Sc Sb Sc Sb Ni Ni Sc Sb Sc Sb Ni Ni Sc Sb Sc Sb Ni Sn O O Sn Sn O O Sn Sn O O Sn Sn O O Sn Sn O O Sn Sn O O Sn Sn O O Sn Sn O O Sn Sn O O Sn Sn O O Sn Sn O O Sn Sn O O Sn Sn O O Sn Sn O O Sn Sn O O Sn Sn O O Sn Sn O O Sn Sn O O Sn Sn O O Sn Sn O O Sn Sn O O Sn Sn O O Sn Sn O O Sn Sn O O Sn Sn O O Sn", "substrate_atoms": 96, "positions_from_the_learned_potential_A": [[-8.58, 6.43, 6.61], [-2.16, 6.43, 7.86], [-0.0, 4.22, 7.73], [-2.14, 2.14, 7.86], [-4.29, 4.35, 7.73], [-2.14, 4.29, 9.34], [-6.43, 4.29, 9.34], [-4.29, 4.29, 10.81], [-2.14, 2.14, 10.84], [-0.0, 4.29, 10.81], [-6.44, 2.14, 10.84], [-0.0, 6.43, 12.33], [-0.0, 2.14, 12.33], [-6.43, 2.14, 13.85], [0.0, 4.29, 13.85], [-2.14, 2.14, 13.85], [-4.29, 4.29, 13.85], [-2.14, 4.29, 15.36], [-6.43, 4.29, 15.36], [-0.0, 0.0, 16.88], [-2.14, 2.14, 16.88], [0.0, 4.29, 16.88], [-2.14, 6.43, 16.88], [-0.0, 6.43, 18.39], [0.0, 2.14, 18.39], [-2.14, 6.43, 19.91], [0.0, 4.29, 19.91], [-2.14, 2.14, 19.91], [0.0, 0.0, 19.91], [-2.14, 4.29, 21.43], [-6.43, 4.29, 21.43], [-0.0, 0.0, 22.94], [-2.14, 2.14, 22.94], [0.0, 4.29, 22.94], [-6.43, 2.14, 22.94], [0.0, 6.43, 24.46], [0.0, 2.14, 24.46], [-6.44, 2.14, 25.95], [-0.0, 4.3, 25.97], [-6.43, 6.42, 25.96], [-0.0, 8.57, 25.97], [-2.14, 4.31, 27.44], [-6.44, 4.25, 27.46], [-0.02, 8.46, 29.01], [-2.14, 2.21, 28.99], [-8.57, 4.41, 29.02], [-6.46, 2.09, 28.99], [-0.01, 2.14, 30.43], [-4.29, 2.14, 6.61], [-6.45, 2.14, 7.86], [-4.29, 8.51, 7.73], [-6.43, 6.43, 7.86], [-0.0, 0.06, 7.73], [-6.43, 8.58, 9.34], [-2.14, 8.58, 9.34], [-8.58, 8.58, 10.81], [-6.43, 6.43, 10.84], [-4.29, 0.0, 10.81], [-2.15, 6.43, 10.84], [-4.29, 2.14, 12.33], [-4.29, 6.43, 12.33], [-2.14, 6.43, 13.85], [-4.29, 8.58, 13.85], [-6.43, 6.43, 13.85], [-8.58, 8.58, 13.85], [-6.43, 8.58, 15.36], [-2.14, 8.58, 15.36], [-4.29, 4.29, 16.88], [-6.43, 6.43, 16.88], [-4.29, 0.0, 16.88], [-6.43, 2.14, 16.88], [-4.29, 2.14, 18.39], [-4.29, 6.43, 18.39], [-6.43, 2.14, 19.91], [-4.29, 0.0, 19.91], [-6.43, 6.43, 19.91], [-4.29, 4.29, 19.91], [-6.43, 0.0, 21.43], [-2.14, 0.0, 21.43], [-4.29, 4.29, 22.94], [-6.43, 6.43, 22.94], [-4.29, 0.0, 22.94], [-2.14, 6.43, 22.94], [-4.29, 2.14, 24.46], [-4.29, 6.43, 24.46], [-2.15, 6.45, 25.96], [-4.29, 0.01, 25.96], [-2.14, 2.16, 25.96], [-4.29, 4.28, 25.96], [-6.44, 8.56, 27.44], [-2.15, 0.04, 27.45], [-4.29, 4.22, 28.99], [-6.42, 6.4, 28.97], [-4.3, 0.06, 28.99], [-2.17, 6.47, 28.98], [-4.3, 6.42, 30.35], [-4.3, 2.08, 53.87], [-6.02, 1.22, 52.72], [-3.45, 0.36, 52.72], [-5.16, 8.08, 51.58], [-4.3, 2.07, 48.96], [-6.02, 1.22, 47.83], [-3.45, 0.36, 47.82], [-5.16, 8.08, 46.68], [-4.3, 2.07, 44.2], [-6.02, 1.22, 43.06], [-3.45, 0.36, 43.06], [-5.16, 8.08, 41.92], [-4.3, 2.07, 39.43], [-6.02, 1.22, 38.29], [-3.45, 0.36, 38.29], [-5.16, 8.08, 37.15], [-4.3, 2.09, 34.31], [-5.98, 1.17, 33.14], [-3.28, 0.36, 33.24], [-5.03, 7.96, 32.22], [-0.87, 3.8, 53.87], [-2.59, 2.94, 52.72], [-0.02, 2.08, 52.72], [-1.73, 1.22, 51.58], [-0.87, 3.79, 48.96], [-2.59, 2.93, 47.83], [-0.02, 2.07, 47.82], [-1.73, 1.22, 46.68], [-0.87, 3.79, 44.2], [-2.59, 2.93, 43.06], [-0.02, 2.07, 43.06], [-1.73, 1.22, 41.92], [-0.87, 3.79, 39.43], [-2.59, 2.93, 38.29], [-0.02, 2.07, 38.29], [-1.73, 1.22, 37.15], [-1.04, 3.89, 34.54], [-2.64, 3.01, 33.13], [-0.02, 2.07, 33.71], [-1.47, 1.21, 32.31], [-2.58, 7.23, 53.87], [-4.3, 6.37, 52.72], [-1.73, 5.51, 52.72], [-3.44, 4.65, 51.58], [-2.59, 7.22, 48.96], [-4.31, 6.36, 47.83], [-1.73, 5.5, 47.82], [-3.45, 4.65, 46.68], [-2.59, 7.22, 44.2], [-4.31, 6.36, 43.06], [-1.73, 5.5, 43.06], [-3.45, 4.65, 41.92], [-2.59, 7.22, 39.43], [-4.31, 6.36, 38.29], [-1.73, 5.5, 38.29], [-3.45, 4.65, 37.15], [-2.52, 7.24, 34.54], [-4.3, 6.38, 33.56], [-1.84, 5.57, 33.25], [-3.58, 4.8, 32.2], [-7.73, 0.36, 53.87], [-0.87, 8.08, 52.72], [-6.88, 7.23, 52.72], [-0.01, 6.37, 51.58], [-7.74, 0.36, 48.96], [-0.87, 8.08, 47.83], [-6.88, 7.22, 47.82], [-0.02, 6.36, 46.68], [-7.74, 0.36, 44.2], [-0.87, 8.08, 43.06], [-6.88, 7.22, 43.06], [-0.02, 6.36, 41.92], [-7.74, 0.36, 39.43], [-0.87, 8.08, 38.29], [-6.88, 7.22, 38.29], [-0.02, 6.36, 37.15], [-7.59, 0.27, 34.54], [-0.72, 8.04, 33.43], [-6.77, 7.17, 33.25], [-0.01, 6.35, 32.18], [-6.02, 5.51, 53.87], [-7.73, 4.65, 52.72], [-5.16, 3.8, 52.72], [-6.87, 2.94, 51.58], [-6.02, 5.5, 48.96], [-7.74, 4.65, 47.83], [-5.16, 3.79, 47.82], [-6.88, 2.93, 46.68], [-6.02, 5.5, 44.2], [-7.74, 4.65, 43.06], [-5.16, 3.79, 43.06], [-6.88, 2.93, 41.92], [-6.02, 5.5, 39.43], [-7.74, 4.65, 38.29], [-5.16, 3.79, 38.29], [-6.88, 2.93, 37.15], [-6.07, 5.51, 34.55], [-7.88, 4.69, 33.46], [-5.33, 3.82, 33.23], [-7.14, 2.96, 32.33]], "relaxed_positions_A": [[-8.58, 6.43, 6.61], [-2.16, 6.43, 7.86], [-0.0, 4.22, 7.73], [-2.14, 2.14, 7.86], [-4.29, 4.35, 7.73], [-2.14, 4.29, 9.34], [-6.43, 4.29, 9.34], [-4.29, 4.29, 10.81], [-2.14, 2.14, 10.84], [-0.0, 4.29, 10.81], [-6.44, 2.14, 10.84], [0.0, 6.43, 12.33], [0.0, 2.14, 12.33], [-6.43, 2.14, 13.85], [0.0, 4.29, 13.85], [-2.14, 2.14, 13.85], [-4.29, 4.29, 13.85], [-2.14, 4.29, 15.36], [-6.43, 4.29, 15.36], [0.0, 0.0, 16.88], [-2.14, 2.14, 16.88], [0.0, 4.29, 16.88], [-2.14, 6.43, 16.88], [0.0, 6.43, 18.39], [0.0, 2.14, 18.39], [-2.14, 6.43, 19.91], [0.0, 4.29, 19.91], [-2.14, 2.14, 19.91], [0.0, 0.0, 19.91], [-2.14, 4.29, 21.43], [-6.43, 4.29, 21.43], [0.0, 0.0, 22.94], [-2.14, 2.14, 22.94], [0.0, 4.29, 22.94], [-6.43, 2.14, 22.94], [0.0, 6.43, 24.46], [0.0, 2.14, 24.46], [-6.44, 2.13, 25.97], [-0.0, 4.29, 25.98], [-6.42, 6.42, 25.97], [-0.0, 8.57, 25.98], [-2.14, 4.31, 27.48], [-6.44, 4.25, 27.49], [0.0, 8.48, 29.02], [-2.14, 2.2, 29.01], [-8.58, 4.39, 29.05], [-6.44, 2.08, 29.01], [-0.01, 2.13, 30.44], [-4.29, 2.14, 6.61], [-6.45, 2.14, 7.86], [-4.29, 8.51, 7.73], [-6.43, 6.43, 7.86], [-0.0, 0.06, 7.73], [-6.43, 8.58, 9.34], [-2.14, 8.58, 9.34], [-8.58, 8.58, 10.81], [-6.43, 6.43, 10.84], [-4.29, 0.0, 10.81], [-2.15, 6.43, 10.84], [-4.29, 2.14, 12.33], [-4.29, 6.43, 12.33], [-2.14, 6.43, 13.85], [-4.29, 8.58, 13.85], [-6.43, 6.43, 13.85], [-8.58, 8.58, 13.85], [-6.43, 8.58, 15.36], [-2.14, 8.58, 15.36], [-4.29, 4.29, 16.88], [-6.43, 6.43, 16.88], [-4.29, 0.0, 16.88], [-6.43, 2.14, 16.88], [-4.29, 2.14, 18.39], [-4.29, 6.43, 18.39], [-6.43, 2.14, 19.91], [-4.29, 0.0, 19.91], [-6.43, 6.43, 19.91], [-4.29, 4.29, 19.91], [-6.43, 0.0, 21.43], [-2.14, 0.0, 21.43], [-4.29, 4.29, 22.94], [-6.43, 6.43, 22.94], [-4.29, 0.0, 22.94], [-2.14, 6.43, 22.94], [-4.29, 2.14, 24.46], [-4.29, 6.43, 24.46], [-2.16, 6.45, 25.97], [-4.29, 0.01, 25.97], [-2.14, 2.16, 25.97], [-4.29, 4.28, 25.97], [-6.44, 8.55, 27.47], [-2.14, 0.03, 27.49], [-4.29, 4.22, 28.99], [-6.43, 6.4, 28.99], [-4.29, 0.05, 29.0], [-2.15, 6.47, 29.0], [-4.29, 6.42, 30.34], [-4.3, 2.1, 53.71], [-6.01, 1.24, 52.57], [-3.44, 0.38, 52.56], [-5.16, 8.1, 51.42], [-4.3, 2.09, 48.81], [-6.02, 1.23, 47.67], [-3.44, 0.37, 47.67], [-5.16, 8.09, 46.53], [-4.3, 2.09, 44.04], [-6.02, 1.23, 42.9], [-3.44, 0.37, 42.9], [-5.16, 8.09, 41.76], [-4.3, 2.09, 39.28], [-6.02, 1.23, 38.14], [-3.44, 0.37, 38.14], [-5.16, 8.09, 36.99], [-4.3, 2.1, 34.31], [-5.97, 1.19, 33.17], [-3.26, 0.37, 33.26], [-5.04, 7.99, 32.2], [-0.87, 3.81, 53.71], [-2.58, 2.95, 52.57], [-0.01, 2.09, 52.56], [-1.72, 1.24, 51.42], [-0.87, 3.8, 48.81], [-2.59, 2.95, 47.67], [-0.01, 2.09, 47.67], [-1.73, 1.23, 46.53], [-0.87, 3.8, 44.04], [-2.59, 2.95, 42.9], [-0.01, 2.09, 42.9], [-1.73, 1.23, 41.76], [-0.87, 3.8, 39.28], [-2.59, 2.95, 38.14], [-0.01, 2.09, 38.14], [-1.73, 1.23, 36.99], [-1.03, 3.88, 34.54], [-2.65, 3.0, 33.15], [-0.02, 2.08, 33.69], [-1.47, 1.2, 32.28], [-2.58, 7.24, 53.71], [-4.3, 6.38, 52.57], [-1.73, 5.53, 52.56], [-3.44, 4.67, 51.42], [-2.58, 7.24, 48.81], [-4.3, 6.38, 47.67], [-1.73, 5.52, 47.67], [-3.44, 4.66, 46.53], [-2.58, 7.24, 44.04], [-4.3, 6.38, 42.9], [-1.73, 5.52, 42.9], [-3.44, 4.66, 41.76], [-2.58, 7.24, 39.28], [-4.3, 6.38, 38.14], [-1.73, 5.52, 38.14], [-3.44, 4.66, 36.99], [-2.52, 7.24, 34.53], [-4.29, 6.39, 33.52], [-1.83, 5.55, 33.28], [-3.56, 4.79, 32.19], [-7.73, 0.38, 53.71], [-0.87, 8.1, 52.57], [-6.87, 7.24, 52.56], [-0.01, 6.38, 51.42], [-7.73, 0.37, 48.81], [-0.87, 8.09, 47.67], [-6.87, 7.23, 47.67], [-0.01, 6.38, 46.53], [-7.73, 0.37, 44.04], [-0.87, 8.09, 42.9], [-6.87, 7.23, 42.9], [-0.01, 6.38, 41.76], [-7.73, 0.37, 39.28], [-0.87, 8.09, 38.14], [-6.87, 7.23, 38.14], [-0.01, 6.38, 36.99], [-7.59, 0.28, 34.53], [-0.73, 8.03, 33.47], [-6.77, 7.19, 33.27], [-0.01, 6.35, 32.19], [-6.01, 5.53, 53.71], [-7.73, 4.67, 52.57], [-5.16, 3.81, 52.56], [-6.87, 2.95, 51.42], [-6.02, 5.52, 48.81], [-7.73, 4.66, 47.67], [-5.16, 3.8, 47.67], [-6.88, 2.95, 46.53], [-6.02, 5.52, 44.04], [-7.73, 4.66, 42.9], [-5.16, 3.8, 42.9], [-6.88, 2.95, 41.76], [-6.02, 5.52, 39.28], [-7.73, 4.66, 38.14], [-5.16, 3.8, 38.14], [-6.88, 2.95, 36.99], [-6.06, 5.52, 34.54], [-7.87, 4.71, 33.51], [-5.33, 3.83, 33.25], [-7.13, 2.99, 32.31]], "largest_force_eV_per_A": 0.037}, "notes_on_the_results": {"warnings": ["ScNiSb's bare levels, and so the dipole, are those of its partly filled plane, and may be far from a real surface's. So may the line-up, where the crystals hardly bond.", "r²SCAN all but closes SnO's gap, so its edges are less sure.", "In r²SCAN's narrower gaps the two crystals' bands overlap, so charge that passes between them may make the offsets too small."]}, "run_times": ["structure search with the learned potential PET-MAD and D3 (196 atoms): 556 s on 16 vCPUs (AMD EPYC).", "r²SCAN+rVV10 potentials and edges of a bulk crystal in our DFT code, 2 runs (3 to 4 atoms): 5 to 7 s each on 16 vCPUs (AMD EPYC, Intel Xeon).", "HSE06 band edges of a bulk crystal in our DFT code, 2 runs (3 to 4 atoms): 8 to 17 s each on 16 vCPUs (AMD EPYC).", "r²SCAN+rVV10 relaxation of a slab in our DFT code, 3 runs (96 to 196 atoms): 109 to 727 s each on 16 vCPUs (Intel Xeon).", "r²SCAN+rVV10 single point of a slab in our DFT code (196 atoms): 657 s on 60 vCPUs (Intel Xeon).", "r²SCAN+rVV10 single point of a slab in our DFT code, 2 runs (96 to 100 atoms): 161 to 210 s each on 16 vCPUs (Intel Xeon)."]}